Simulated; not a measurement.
{"material": "P4bm Ba₂TiSi₂O₈(100) on P-3m1 Er₂O₂Se(0001)", "family": "junctions of semiconductors and insulators", "design": {"substrate": "Er2O2Se", "film": "Ba2TiSi2O8", "fit": 1}, "method": "One abrupt interface between two stoichiometric slabs in vacuum, at 0 K, with the film strained to the substrate. Indices are on the axes of each space group's standard setting. Each crystal was relaxed beforehand in r²SCAN+rVV10 in VASP. The learned potential PET-MAD ranked its faces and endings, and with D3 chose the arrangement, and but for magnetic metals and some other magnets set the film's thinning and inner displacements and each slab's far face, which DFT holds as they are. r²SCAN+rVV10 in our DFT code (PAW, 480 eV, dipole correction) relaxed up to 6 Å on each side of the interface, and the same atoms of each slab alone, for up to three pairs of endings. The values are those of the pair with the highest work of separation less the cost of its two cuts, which is the potential's less what the bare slabs gain in DFT. Band edges are those of the unstrained bulk crystals in HSE06, plus any spin–orbit shift from r²SCAN in VASP, lined up by the atoms' potentials in each slab's middle, and followed to the interface along any field there.", "check_against_measurements": {"summary": "The valence offsets were compared with published measurements on 103 pairs, whatever face was measured, and the conduction offsets on 40, many of them derived from measured gaps. They were 0.91 and 0.93 eV off (root mean square). Half of the valence offsets were within 0.38 eV, but 19 missed by over 1 eV, and the worst by 3.9 eV. Sorted afterwards, those with a face that is said to be made neutral by a partly filled plane, or with a warning of a field, did no better than predicting no change, and those with a gap of over 6 eV were about 1.2 eV off. The work and the dipole are unchecked. About a fifth of the library was added after this comparison: most of its magnets, ordered alloys and semimetals, every crystal of over 24 atoms, and those with Pr, Nd or a noble gas.", "properties": {"valence offset": {"bar": "missed, with a mean error in a change of 0.92 eV, against a bar of 0.35 and 1.76 for predicting no change", "least_change_taken_as_resolved": "0.95 eV"}, "conduction offset": {"bar": "missed, with a mean error in a change of 0.70 eV, against a bar of 0.35 and 1.42 for predicting no change", "least_change_taken_as_resolved": "0.95 eV"}}}, "known_limit": "Where our DFT code holds a lanthanide's 4f shell in the core, it uses pslibrary's PAW files with an added f projector. That projector was set by agreement with VASP, so a repeat in VASP isn't wholly independent.", "warnings": ["The 4f electrons of Er are held in the core, as for a trivalent atom, by pslibrary's PAW files with an added f projector that was set by agreement with VASP.", "Only those faces of Ba₂TiSi₂O₈ that have small cells were tried, so it may have one of lower energy.", "Nothing tests how far the two crystals would react in time, or whether this interface could be grown. Other faces, endings or oxygen contents can give very different values."], "caution": "Some of these results are doubtful; see the notes after them.", "substrate": {"formula": "Er2O2Se", "space_group": "P-3m1", "lattice_lengths_A": [3.767, 3.767, 6.712], "face": "(0001)", "cells_in_the_ending": 1, "outer_planes_before_relaxing": "O, Er at 0.6 Å, Se at 2.5 Å", "on_the_relaxed_bare_face": "each element's outermost atom lies at a depth of 0.0 Å for O, 0.6 Å for Er and 2.5 Å for Se", "hse06_gap_eV": 2.97, "r2scan_rvv10_gap_without_spin_orbit_coupling_eV": 2.5, "spin_orbit_coupling_included": true, "bare_ionisation_energy_eV": 4.83, "bare_electron_affinity_eV": 1.86}, "film": {"formula": "Ba2TiSi2O8", "space_group": "P4bm", "lattice_lengths_A": [8.534, 8.534, 5.156], "face": "(100)", "cells_in_the_ending": 1, "outer_planes_before_relaxing": "O, Ba at 1.0 Å, SiO at 1.4 Å, O at 1.8 Å", "on_the_relaxed_bare_face": "each element's outermost atom lies at a depth of 0.0 Å for O, 0.7 Å for Ba, 1.2 Å for Si and 2.6 Å for Ti", "note": "The lattice lengths are the unstrained crystal's, and the bare levels the strained film's.", "hse06_gap_eV": 5.86, "r2scan_rvv10_gap_without_spin_orbit_coupling_eV": 4.41, "spin_orbit_coupling_included": true, "bare_ionisation_energy_eV": 7.55, "bare_electron_affinity_eV": 1.69}, "fit": "2 cells of Ba₂TiSi₂O₈(100) on 7 of Er₂O₂Se(0001), with [011] along [5-4-10], in 86.0 Å² and 235 atoms; the film is strained by +1.1% and −3.4% in the plane and +0.5% along its normal", "values": {"valence_offset_eV": -3.35, "conduction_offset_eV": -0.46, "work_of_separation_J_per_m2": 0.93, "shortest_distance_across_A": 1.66, "interface_dipole_eV": -0.63, "alignment": "staggered (type II), with the lower conduction edge in Ba₂TiSi₂O₈ and the higher valence edge in Er₂O₂Se"}, "standard_errors": {}, "definitions": {"valence_offset_eV": "The film's valence edge less the substrate's.", "conduction_offset_eV": "The film's conduction edge less the substrate's.", "work_of_separation_J_per_m2": "The energy to part the interface into two relaxed slabs, with the film still strained.", "shortest_distance_across_A": "The shortest distance between an atom of the substrate and one of the film.", "interface_dipole_eV": "How far joining raises the film's levels against the substrate's, from where a common vacuum level puts them."}, "search": ["the learned potential PET-MAD, with D3's dispersion, relaxed 32 placings, and has a work of separation of 0.84 J/m² for this one", "Er₂O₂Se ends, before relaxing and in one cell of its face, in O, Er at 0.6 Å, Se at 2.5 Å", "Ba₂TiSi₂O₈ ends, before relaxing and in one cell of its face, in O, Ba at 1.0 Å, SiO at 1.4 Å, O at 1.8 Å", "the potential has no spin, and was given Y in place of Er"], "other_endings": [], "bonding": "shortest distance across 1.66 Å (Si–O, the film's atom first); contacts within 1.17 times their covalent radii and 0.7 Å of both atoms' shortest: Si–O 1.2 per nm² at 1.66 Å, O–Er 5.8 per nm² at 2.15–2.68 Å, Ba–O 3.5 per nm² at 2.59–3.05 Å", "structure": {"cell_A": [[-1.884, 9.787, 0.0], [-7.534, -6.525, 0.0], [0.0, 0.0, 56.0]], "symbols": "O Er Se Er O O Er Se Er O O Er Se Er O O Er Se Er O O Er Se Er O O Er Se Er O O Er Se Er O O Er Se Er O O Er Se Er O O Er Se Er O O Er Se Er O O Er Se Er O O Er Se Er O O Er Se Er O O Er Se Er O O Er Se Er O O Er Se Er O O Er Se Er O O Er Se Er O O Er Se Er O O Er Se Er O O Ba Si O O Ti O O O O Si Ba O O Ba Si O O Ti O O O O Si Ba O O Ba Si O O Ti O O O O Si Ba O O Ba Si O O Ti O O O O Si Ba O O Ba Si O O Ti O O O O Si Ba O O Ba Si O O Ti O O O O Si Ba O O Ba Si O O Ti O O O O Si Ba O O Ba Si O O Ti O O O O Si Ba O O Ba Si O O Ti O O O O Si Ba O O Ba Si O O Ti O O O O Si Ba O", "substrate_atoms": 105, "positions_from_the_learned_potential_A": [[-5.65, -1.09, 6.95], [-3.77, -2.18, 7.54], [-5.65, -3.26, 9.54], [-5.65, -1.09, 11.55], [-3.77, -2.17, 12.14], [-5.65, -1.09, 13.82], [-3.77, -2.17, 14.38], [-5.65, -3.26, 16.34], [-5.65, -1.09, 18.29], [-3.77, -2.17, 18.85], [-5.65, -1.09, 20.53], [-3.77, -2.18, 21.14], [-5.7, -3.26, 23.1], [-5.53, -0.99, 24.86], [-3.73, -2.05, 25.7], [-7.53, 2.17, 6.95], [-5.65, 1.09, 7.54], [-7.53, 0.0, 9.54], [-7.54, 2.17, 11.55], [-5.65, 1.09, 12.14], [-7.53, 2.17, 13.82], [-5.65, 1.09, 14.38], [-7.53, 0.0, 16.34], [-7.53, 2.17, 18.29], [-5.65, 1.09, 18.85], [-7.53, 2.17, 20.53], [-5.66, 1.1, 21.13], [-7.58, 0.01, 23.11], [-7.58, 2.13, 25.16], [-5.64, 1.08, 25.79], [-3.77, 2.17, 6.95], [-1.88, 1.09, 7.54], [-3.77, 0.0, 9.54], [-3.77, 2.17, 11.55], [-1.88, 1.09, 12.14], [-3.77, 2.17, 13.82], [-1.88, 1.09, 14.38], [-3.77, 0.0, 16.34], [-3.77, 2.17, 18.29], [-1.88, 1.09, 18.85], [-3.77, 2.17, 20.53], [-1.86, 1.08, 21.13], [-3.72, 0.1, 23.06], [-3.73, 2.3, 25.32], [-1.97, 0.92, 25.76], [-5.65, 5.44, 6.95], [-3.77, 4.35, 7.54], [-5.65, 3.26, 9.54], [-5.65, 5.44, 11.55], [-3.77, 4.35, 12.14], [-5.65, 5.44, 13.82], [-3.77, 4.35, 14.38], [-5.65, 3.26, 16.34], [-5.65, 5.44, 18.29], [-3.77, 4.35, 18.85], [-5.65, 5.44, 20.53], [-3.77, 4.35, 21.15], [-5.66, 3.23, 23.18], [-5.86, 5.43, 25.13], [-3.91, 4.6, 25.62], [-7.53, -4.35, 6.95], [-7.54, 4.35, 7.54], [-7.53, -6.52, 9.54], [-7.54, -4.35, 11.55], [-7.53, 4.35, 12.14], [-7.53, -4.35, 13.82], [-7.53, 4.35, 14.38], [0.0, 0.0, 16.34], [-7.53, -4.35, 18.29], [-7.53, 4.35, 18.85], [-7.53, -4.35, 20.53], [-7.54, 4.35, 21.15], [-9.4, 3.25, 23.1], [-7.69, -4.29, 25.82], [-7.76, 4.2, 25.71], [-1.88, 5.44, 6.95], [-7.54, -2.18, 7.54], [-1.88, 3.26, 9.54], [-1.89, 5.44, 11.55], [-7.53, -2.17, 12.14], [-1.88, 5.44, 13.82], [-7.53, -2.17, 14.38], [-1.88, 3.26, 16.34], [-1.88, 5.44, 18.29], [-7.53, -2.17, 18.85], [-1.88, 5.44, 20.53], [-7.54, -2.18, 21.14], [-1.85, 3.21, 23.23], [-1.87, 5.33, 25.11], [-7.31, -1.92, 25.81], [-1.88, -1.09, 6.95], [-1.88, 7.61, 7.54], [-3.77, 6.53, 9.54], [-1.89, -1.09, 11.55], [-1.88, 7.61, 12.14], [-1.88, -1.09, 13.82], [-1.88, 7.61, 14.38], [-3.77, 6.52, 16.34], [-1.88, -1.09, 18.29], [-1.88, 7.61, 18.85], [-1.88, -1.09, 20.53], [-1.9, 7.62, 21.14], [-3.77, 6.5, 23.08], [-1.87, -1.08, 24.97], [-1.97, 7.49, 25.88], [-1.57, 4.82, 49.05], [-7.59, -3.56, 48.34], [-1.74, 5.81, 47.81], [-3.24, 6.33, 47.6], [-8.23, 0.53, 47.5], [-3.43, 0.45, 46.46], [-4.98, 1.04, 46.21], [-1.46, 4.7, 46.48], [-2.29, 2.08, 46.42], [-3.94, 4.08, 45.71], [-2.42, 3.59, 45.69], [-6.71, -1.36, 45.18], [-7.74, 1.26, 44.82], [-1.8, 3.54, 44.18], [-0.6, 1.09, 43.89], [-8.53, 1.0, 43.41], [-2.48, 8.06, 43.36], [-8.36, -0.57, 43.02], [-1.91, 4.44, 42.36], [-3.52, 4.96, 42.36], [-2.88, 0.2, 42.36], [-2.01, 2.57, 41.7], [-4.6, 1.92, 41.29], [-3.09, 1.44, 41.27], [-6.35, -0.18, 40.87], [-1.19, 4.89, 40.58], [-2.61, 0.81, 39.85], [-7.76, -4.26, 39.56], [-1.67, 5.52, 39.16], [-3.19, 6.0, 39.14], [-8.13, 0.12, 38.73], [-3.32, 0.36, 38.07], [-4.93, 0.88, 38.07], [-1.47, 4.28, 38.07], [-2.24, 1.88, 37.41], [-3.89, 3.96, 37.0], [-2.39, 3.44, 36.98], [-6.78, -1.44, 36.58], [-7.75, 1.19, 36.29], [-1.62, 3.64, 35.56], [-0.66, 1.01, 35.27], [-8.51, 0.99, 34.87], [-2.48, 8.04, 34.85], [-8.36, -0.57, 34.44], [-1.91, 4.44, 33.78], [-3.52, 4.96, 33.78], [-2.88, 0.2, 33.78], [-2.01, 2.57, 33.12], [-4.6, 1.93, 32.71], [-3.1, 1.44, 32.73], [-6.35, -0.25, 32.36], [-1.2, 4.97, 31.92], [-2.66, 0.65, 31.36], [-7.77, -4.34, 30.85], [-1.71, 5.44, 30.44], [-3.21, 5.94, 30.5], [-8.27, 0.11, 29.78], [-3.34, 0.26, 29.68], [-4.95, 0.7, 29.72], [-1.47, 4.16, 29.39], [-2.37, 1.66, 28.87], [-3.95, 3.81, 28.61], [-2.5, 3.23, 28.36], [-6.56, -1.29, 28.18], [-1.95, 3.4, 26.86], [-4.4, -3.33, 49.05], [-4.77, 4.59, 48.34], [-4.57, -2.35, 47.81], [-6.06, -1.82, 47.6], [-3.52, -1.1, 47.5], [-8.13, 2.08, 46.46], [-2.15, 9.2, 46.21], [-4.29, -3.46, 46.48], [-7.0, 3.71, 46.42], [-6.76, -4.08, 45.71], [-7.13, 5.22, 45.69], [-3.88, 6.8, 45.18], [-3.03, -0.37, 44.82], [-6.5, 5.17, 44.18], [-5.31, 2.72, 43.89], [-3.82, -0.63, 43.41], [-5.3, -0.09, 43.36], [-3.65, -2.2, 43.02], [-4.73, -3.72, 42.36], [-6.35, -3.2, 42.36], [-7.59, 1.83, 42.36], [-6.72, 4.2, 41.7], [-7.42, -6.24, 41.29], [-7.79, 3.07, 41.27], [-3.52, 7.98, 40.87], [-4.02, -3.27, 40.58], [-7.31, 2.44, 39.85], [-4.94, 3.9, 39.56], [-4.5, -2.64, 39.16], [-6.01, -2.16, 39.14], [-3.42, -1.51, 38.73], [-8.03, 1.99, 38.07], [-2.11, 9.04, 38.07], [-6.18, 5.91, 38.07], [-6.95, 3.51, 37.41], [-6.71, -4.19, 37.0], [-7.1, 5.07, 36.98], [-3.95, 6.72, 36.58], [-3.04, -0.44, 36.29], [-6.33, 5.27, 35.56], [-5.37, 2.64, 35.27], [-3.8, -0.64, 34.87], [-5.3, -0.11, 34.85], [-3.65, -2.2, 34.44], [-4.73, -3.72, 33.78], [-6.35, -3.2, 33.78], [-7.59, 1.83, 33.78], [-6.72, 4.2, 33.12], [-7.44, -6.2, 32.74], [-7.83, 3.09, 32.74], [-3.52, 7.85, 32.35], [-4.01, -3.16, 31.97], [-7.41, 2.43, 31.29], [-4.95, 3.85, 30.96], [-4.64, -2.79, 30.51], [-6.1, -2.15, 30.6], [-3.6, -1.76, 29.69], [-8.3, 2.07, 29.69], [-2.38, 9.04, 29.88], [-6.74, 5.52, 29.78], [-7.45, 3.32, 28.59], [-6.85, -4.12, 28.03], [-7.31, 4.94, 28.25], [-3.93, 6.4, 27.97], [-6.13, 5.48, 27.33]], "relaxed_positions_A": [[-5.65, -1.09, 6.95], [-3.77, -2.18, 7.54], [-5.65, -3.26, 9.54], [-5.65, -1.09, 11.55], [-3.77, -2.17, 12.14], [-5.65, -1.09, 13.82], [-3.77, -2.17, 14.38], [-5.65, -3.26, 16.34], [-5.65, -1.09, 18.29], [-3.77, -2.17, 18.85], [-5.65, -1.09, 20.53], [-3.77, -2.17, 21.09], [-5.72, -3.29, 23.07], [-5.53, -1.01, 24.77], [-3.68, -2.05, 25.59], [-7.53, 2.17, 6.95], [-5.65, 1.09, 7.54], [-7.53, 0.0, 9.54], [-7.54, 2.17, 11.55], [-5.65, 1.09, 12.14], [-7.53, 2.17, 13.82], [-5.65, 1.09, 14.38], [-7.53, 0.0, 16.34], [-7.53, 2.17, 18.29], [-5.65, 1.09, 18.85], [-7.53, 2.17, 20.53], [-5.65, 1.09, 21.08], [-7.56, -0.03, 23.0], [-7.65, 1.94, 25.01], [-5.69, 1.04, 25.65], [-3.77, 2.17, 6.95], [-1.88, 1.09, 7.54], [-3.77, 0.0, 9.54], [-3.77, 2.17, 11.55], [-1.88, 1.09, 12.14], [-3.77, 2.17, 13.82], [-1.88, 1.09, 14.38], [-3.77, 0.0, 16.34], [-3.77, 2.17, 18.29], [-1.88, 1.09, 18.85], [-3.77, 2.17, 20.53], [-1.87, 1.08, 21.09], [-3.73, 0.07, 22.98], [-3.81, 2.32, 25.22], [-2.1, 0.96, 25.61], [-5.65, 5.44, 6.95], [-3.77, 4.35, 7.54], [-5.65, 3.26, 9.54], [-5.65, 5.44, 11.55], [-3.77, 4.35, 12.14], [-5.65, 5.44, 13.82], [-3.77, 4.35, 14.38], [-5.65, 3.26, 16.34], [-5.65, 5.44, 18.29], [-3.77, 4.35, 18.85], [-5.65, 5.44, 20.53], [-3.76, 4.35, 21.1], [-5.71, 3.24, 23.14], [-5.6, 5.59, 24.81], [-3.85, 4.59, 25.47], [-7.53, -4.35, 6.95], [-7.54, 4.35, 7.54], [-7.53, -6.52, 9.54], [-7.54, -4.35, 11.55], [-7.53, 4.35, 12.14], [-7.53, -4.35, 13.82], [-7.53, 4.35, 14.38], [0.0, 0.0, 16.34], [-7.53, -4.35, 18.29], [-7.53, 4.35, 18.85], [-7.53, -4.35, 20.53], [-7.54, 4.35, 21.1], [-9.4, 3.27, 23.05], [-7.88, -4.25, 25.59], [-8.31, 3.81, 25.93], [-1.88, 5.44, 6.95], [-7.54, -2.18, 7.54], [-1.88, 3.26, 9.54], [-1.89, 5.44, 11.55], [-7.53, -2.17, 12.14], [-1.88, 5.44, 13.82], [-7.53, -2.17, 14.38], [-1.88, 3.26, 16.34], [-1.88, 5.44, 18.29], [-7.53, -2.17, 18.85], [-1.88, 5.44, 20.53], [-7.54, -2.18, 21.09], [-1.89, 3.22, 23.13], [-1.85, 5.32, 25.04], [-7.3, -1.91, 25.65], [-1.88, -1.09, 6.95], [-1.88, 7.61, 7.54], [-3.77, 6.53, 9.54], [-1.89, -1.09, 11.55], [-1.88, 7.61, 12.14], [-1.88, -1.09, 13.82], [-1.88, 7.61, 14.38], [-3.77, 6.52, 16.34], [-1.88, -1.09, 18.29], [-1.88, 7.61, 18.85], [-1.88, -1.09, 20.53], [-1.88, 7.63, 21.08], [-3.71, 6.56, 22.98], [-1.84, -1.04, 24.9], [-1.97, 7.43, 25.69], [-1.45, 4.89, 48.94], [-7.47, -3.5, 48.23], [-1.63, 5.87, 47.7], [-3.12, 6.4, 47.49], [-8.11, 0.59, 47.39], [-3.31, 0.52, 46.35], [-4.86, 1.1, 46.1], [-1.35, 4.76, 46.37], [-2.17, 2.15, 46.31], [-3.82, 4.14, 45.6], [-2.3, 3.65, 45.58], [-6.59, -1.29, 45.07], [-7.62, 1.33, 44.71], [-1.68, 3.6, 44.07], [-0.48, 1.16, 43.78], [-8.41, 1.06, 43.3], [-2.36, 8.12, 43.25], [-8.24, -0.51, 42.91], [-1.79, 4.5, 42.25], [-3.4, 5.02, 42.25], [-2.76, 0.26, 42.25], [-1.89, 2.63, 41.59], [-4.48, 1.98, 41.18], [-2.97, 1.5, 41.16], [-6.23, -0.12, 40.76], [-1.07, 4.95, 40.47], [-2.49, 0.87, 39.74], [-7.64, -4.2, 39.45], [-1.55, 5.58, 39.05], [-3.07, 6.06, 39.03], [-8.01, 0.19, 38.62], [-3.2, 0.42, 37.96], [-4.82, 0.94, 37.96], [-1.35, 4.34, 37.96], [-2.12, 1.94, 37.3], [-3.77, 4.03, 36.89], [-2.27, 3.5, 36.87], [-6.66, -1.38, 36.47], [-7.63, 1.25, 36.18], [-1.5, 3.7, 35.45], [-0.54, 1.07, 35.16], [-8.39, 1.05, 34.76], [-2.36, 8.11, 34.74], [-8.24, -0.51, 34.33], [-1.79, 4.5, 33.67], [-3.4, 5.02, 33.67], [-2.76, 0.26, 33.67], [-1.89, 2.63, 33.01], [-4.5, 1.99, 32.64], [-2.99, 1.52, 32.63], [-6.24, -0.24, 32.23], [-1.13, 5.03, 31.81], [-2.55, 0.78, 31.24], [-7.6, -4.47, 30.56], [-1.64, 5.42, 30.32], [-3.15, 5.93, 30.33], [-8.15, 0.05, 29.66], [-3.34, 0.36, 29.61], [-4.95, 0.84, 29.73], [-1.44, 4.11, 29.29], [-2.29, 1.64, 28.68], [-3.92, 3.74, 28.41], [-2.45, 3.21, 28.21], [-6.5, -1.55, 28.09], [-1.89, 3.44, 26.71], [-4.28, -3.27, 48.94], [-4.65, 4.66, 48.23], [-4.45, -2.28, 47.7], [-5.94, -1.76, 47.49], [-3.4, -1.04, 47.39], [-8.02, 2.15, 46.35], [-2.03, 9.26, 46.1], [-4.17, -3.39, 46.37], [-6.88, 3.78, 46.31], [-6.64, -4.01, 45.6], [-7.01, 5.28, 45.58], [-3.76, 6.86, 45.07], [-2.92, -0.31, 44.71], [-6.39, 5.23, 44.07], [-5.19, 2.79, 43.78], [-3.7, -0.57, 43.3], [-5.18, -0.03, 43.25], [-3.54, -2.14, 42.91], [-4.62, -3.66, 42.25], [-6.23, -3.14, 42.25], [-7.47, 1.9, 42.25], [-6.6, 4.26, 41.59], [-7.3, -6.17, 41.18], [-7.68, 3.13, 41.16], [-3.4, 8.04, 40.76], [-3.9, -3.2, 40.47], [-7.2, 2.5, 39.74], [-4.82, 3.96, 39.45], [-4.38, -2.58, 39.05], [-5.89, -2.1, 39.03], [-3.3, -1.45, 38.62], [-7.91, 2.05, 37.96], [-1.99, 9.1, 37.96], [-6.06, 5.97, 37.96], [-6.83, 3.57, 37.3], [-6.59, -4.13, 36.89], [-6.98, 5.13, 36.87], [-3.84, 6.78, 36.47], [-2.92, -0.38, 36.18], [-6.21, 5.33, 35.45], [-5.25, 2.7, 35.16], [-3.69, -0.58, 34.76], [-5.18, -0.05, 34.74], [-3.54, -2.14, 34.33], [-4.62, -3.66, 33.67], [-6.23, -3.14, 33.67], [-7.47, 1.9, 33.67], [-6.6, 4.26, 33.01], [-7.32, -6.14, 32.63], [-7.71, 3.15, 32.62], [-3.41, 7.91, 32.2], [-3.91, -3.04, 31.93], [-7.3, 2.48, 31.17], [-4.92, 3.87, 30.78], [-4.49, -2.75, 30.44], [-6.01, -2.2, 30.52], [-3.52, -1.56, 29.71], [-8.17, 1.99, 29.58], [-2.23, 8.99, 29.85], [-6.29, 5.72, 29.55], [-7.46, 3.16, 28.34], [-6.9, -4.24, 27.73], [-7.65, 4.45, 27.32], [-4.27, 6.26, 27.92], [-6.3, 5.13, 26.79]], "largest_force_eV_per_A": 0.068}, "notes_on_the_results": {"warnings": ["In the slab of Ba₂TiSi₂O₈, the elements' potentials have shifted from the bulk's by amounts that differ by 0.28 eV, and their mean places its edges.", "The joined cell has rearranged, moving an atom of Si in Ba₂TiSi₂O₈ by 1.4 Å, and another search could end elsewhere."]}, "run_times": ["structure search with the learned potential PET-MAD and D3 (235 atoms): 759 s on 16 vCPUs (AMD EPYC).", "r²SCAN+rVV10 potentials and edges of a bulk crystal in our DFT code, 2 runs (5 to 26 atoms): 4 to 10 s each on 16 vCPUs (AMD EPYC).", "HSE06 band edges of a bulk crystal in our DFT code (5 atoms): 28 s on 16 vCPUs (AMD EPYC).", "HSE06 band edges of a bulk crystal in our DFT code (26 atoms): 10 s on 60 vCPUs (AMD EPYC).", "r²SCAN+rVV10 relaxation of a slab in our DFT code, 3 runs (105 to 235 atoms): 113 to 1,931 s each on 16 vCPUs (AMD EPYC, Intel Xeon).", "r²SCAN+rVV10 single point of a slab in our DFT code (235 atoms): 338 s on 60 vCPUs (AMD EPYC).", "r²SCAN+rVV10 single point of a slab in our DFT code, 2 runs (105 to 130 atoms): 147 to 327 s each on 16 vCPUs (AMD EPYC)."]}